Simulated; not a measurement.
{"property": "energy of slip along a plane", "host": "PtAl2", "host_structure": "fluorite-type", "slip": "slip by 1/2[1 -1 0] on (1 1 0)", "series": ["The slip by 1/2[1 -1 0] on (1 1 0) in fluorite-type crystals", "Slip in fluorite-type PtAl2"], "definition": "It's the generalised stacking-fault energy: the excess over the perfect crystal, for each unit of area, as the crystal above a plane slips on that below. Its highest value is the unstable fault energy, and isn't a dislocation's Peierls barrier. On the straight path the atoms and the cell relax only along the normal. Its second half mirrors its first. On the free path they also relax sideways, at right angles to the vector. No atom relaxes along the vector, and the plane keeps its smallest cell, so a lower route may exist. Where the plane has unlike gaps between its layers of atoms, the curve is for one of them, which the structure shows.", "method": "r²SCAN, with plane waves and PAW, in a leaning periodic cell of 33 atoms with no vacuum, and one slip plane in its 23 Å. The learned potential PET-MAD mapped 165 shifts, up to 1.5 Å to either side of the straight path. Its lowest route gave the free path's starts. The plane waves faded out smoothly about a cutoff of 570 eV, with Gaussian smearing of 0.2 eV, and energies are taken to zero width. It was relaxed on 8×6×1 k-points, and its energy is on 14×10×2 (generalised). The DFT code's search for lower electronic states ran on each final structure, on the coarser mesh, and included magnetic ones. PBEsol, RPBE and LDA repeated the highest points as single points on r²SCAN's structures, at 330, 330 and 330 eV. The structures were scaled by 0.999 for PBEsol, 1.013 for RPBE and 0.991 for LDA, which brings the pure host to that functional's own volume. There is no spin–orbit coupling, and no vibration or temperature. Neighbours are listed out to 3.12 Å, or to 1.22 times the nearest one's distance if that is more.", "known_errors": "The energy of slip hasn't been checked against measurements. Cells half as long again moved six curves' tops by 0.3% on average. A search on a wider grid, with about four times the points, found no lower unbroken path for any of 20 curves drawn at random.", "geometry_r2SCAN": {"vector_in_the_printed_cells_ang": [4.176, 0.0, 0.0], "its_length_ang": 4.176, "gap_between_the_atomic_planes_ang": 2.088}, "straight_path": {"highest_energy_mJ_per_m2": {"r2SCAN": 1435, "PBEsol": 1380, "RPBE": 1238, "LDA": 1462}, "agreement": "The methods agree on the sign. They span 224, or 16% of their mean size.", "its_share_of_the_vector": 0.5, "steepest_slope_r2SCAN_GPa": 10.63, "curve_r2SCAN": {"share_of_the_vector": [0.062, 0.125, 0.188, 0.25, 0.312, 0.375, 0.438, 0.5], "energy_mJ_per_m2": [64.9, 231, 448, 703, 977, 1220, 1380, 1435], "restoring_stress_GPa": [4.73, 7.56, 9.03, 10.28, 10.27, 7.93, 4.14, 0.0], "expansion_along_the_normal_ang": [0.02, 0.02, 0.03, 0.06, 0.1, 0.15, 0.2, 0.22], "shortest_distance_across_the_plane_ang": ["Al–Pt 2.57", "Al–Pt 2.62", "Al–Al 2.65", "Al–Al 2.61", "Al–Al 2.59", "Al–Al 2.59", "Al–Al 2.61", "Al–Al 2.61"]}, "at_the_highest_point_r2SCAN": {"on_the_coarser_mesh_mJ_per_m2": 1443, "nearest_inequivalent_atoms": [{"element": "Pt", "height_ang": -3.11, "neighbours_ang": "2 Al at 2.447, 2 Al at 2.538, 4 Al at 2.558", "bader_charge_e": -4.53}, {"element": "Al", "height_ang": -3.07, "neighbours_ang": "2 Pt at 2.558, 1 Pt at 2.572, 1 Pt at 2.644, 2 Al at 2.827, 2 Al at 2.953, 2 Al at 2.967", "bader_charge_e": 2.04}, {"element": "Al", "height_ang": -1.16, "neighbours_ang": "1 Pt at 2.447, 2 Pt at 2.573, 1 Al at 2.612, 2 Al at 2.829, 2 Al at 2.953", "bader_charge_e": 1.62}, {"element": "Pt", "height_ang": -0.87, "neighbours_ang": "4 Al at 2.573, 2 Al at 2.645", "bader_charge_e": -2.84}, {"element": "Pt", "height_ang": 1.16, "neighbours_ang": "4 Al at 2.573, 2 Al at 2.645", "bader_charge_e": -2.84}, {"element": "Al", "height_ang": 1.45, "neighbours_ang": "1 Pt at 2.447, 2 Pt at 2.573, 1 Al at 2.612, 2 Al at 2.827, 2 Al at 2.953", "bader_charge_e": 1.62}], "cell_ang": [[4.176, 0.0, 0.0], [0.0, 5.906, 0.0], [0.0, -2.953, 23.184]], "atoms_ang": ["Pt 2.088 2.953 0.997", "Al 0.000 4.429 0.993", "Al 0.000 1.476 0.992", "Pt 0.000 0.000 3.076", "Al 2.088 1.476 3.088", "Al 2.088 4.429 3.088", "Pt 2.088 2.953 5.181", "Al 0.000 4.429 5.176", "Al 0.000 1.476 5.179", "Pt 0.000 0.000 7.242", "Al 2.088 1.476 7.287", "Al 2.088 4.429 7.285", "Pt 2.088 2.953 9.481", "Al 0.000 4.429 9.194", "Al 0.000 1.476 9.193", "Pt 2.088 0.000 11.518", "Al 0.000 1.476 11.806", "Al 0.000 -1.476 11.805", "Pt 0.000 2.953 13.757", "Al 2.088 -1.476 13.714", "Al 2.088 1.476 13.712", "Pt 2.088 0.000 15.818", "Al 0.000 1.476 15.820", "Al 0.000 -1.476 15.823", "Pt 0.000 2.953 17.923", "Al 2.088 -1.476 17.911", "Al 2.088 1.476 17.911", "Pt 2.088 0.000 20.003", "Al 0.000 1.476 20.007", "Al 0.000 -1.476 20.006", "Pt 0.000 2.953 22.092", "Al 2.088 -1.476 22.092", "Al 2.088 1.476 22.092"]}}, "free_path": {"highest_energy_mJ_per_m2": {"r2SCAN": 860, "PBEsol": 834, "RPBE": 766, "LDA": 887}, "agreement": "The methods agree on the sign. They span 121, or 14% of their mean size.", "its_share_of_the_vector": 0.5, "curve_r2SCAN": {"share_of_the_vector": [0.062, 0.125, 0.188, 0.25, 0.312, 0.375, 0.438, 0.5, 0.562, 0.625, 0.688, 0.75, 0.812, 0.875, 0.938], "energy_mJ_per_m2": [73.3, 235, 448, 688, 757, 799, 841, 860, 841, 799, 757, 688, 448, 235, 73.3], "restoring_stress_GPa": [4.64, 7.37, 8.88, 7.78, 1.36, 1.71, 1.3, 0.0, -1.3, -1.71, -1.36, -7.78, -8.88, -7.37, -4.64], "expansion_along_the_normal_ang": [0.03, 0.04, 0.05, 0.08, 0.15, 0.15, 0.15, 0.15, 0.15, 0.15, 0.15, 0.08, 0.05, 0.04, 0.03], "move_to_the_side_ang": [-0.08, -0.08, -0.09, 0.38, 1.16, 1.27, 1.28, 1.28, 1.28, 1.27, 1.16, 0.38, -0.09, -0.08, -0.08], "shortest_distance_across_the_plane_ang": ["Al–Pt 2.57", "Al–Pt 2.61", "Al–Al 2.65", "Al–Pt 2.61", "Al–Pt 2.60", "Al–Al 2.69", "Al–Al 2.66", "Al–Al 2.65", "Al–Al 2.66", "Al–Al 2.69", "Al–Pt 2.60", "Al–Pt 2.61", "Al–Al 2.65", "Al–Pt 2.61", "Al–Pt 2.57"]}, "at_the_highest_point_r2SCAN": {"on_the_coarser_mesh_mJ_per_m2": 869, "nearest_inequivalent_atoms": [{"element": "Pt", "height_ang": -3.21, "neighbours_ang": "1 Al at 2.495, 1 Al at 2.511, 1 Al at 2.540, 1 Al at 2.547, 2 Al at 2.564, 2 Al at 2.582", "bader_charge_e": -4.19}, {"element": "Al", "height_ang": -3.17, "neighbours_ang": "1 Pt at 2.520, 3 Pt at 2.564, 1 Al at 2.900, 2 Al at 2.958, 2 Al at 2.982, 1 Al at 3.006", "bader_charge_e": 2.04}, {"element": "Pt", "height_ang": -1.09, "neighbours_ang": "1 Al at 2.520, 2 Al at 2.539, 1 Al at 2.551, 2 Al at 2.629, 1 Pt at 2.743, 2 Al at 3.013", "bader_charge_e": -3.16}, {"element": "Al", "height_ang": 1.08, "neighbours_ang": "1 Pt at 2.495, 2 Pt at 2.629, 1 Al at 2.651, 1 Al at 2.774, 1 Al at 2.877, 2 Al at 2.959, 2 Pt at 3.013, 1 Al at 3.038", "bader_charge_e": 1.7}, {"element": "Al", "height_ang": 1.24, "neighbours_ang": "1 Pt at 2.511, 2 Pt at 2.539, 1 Al at 2.775, 2 Al at 2.836, 1 Al at 2.843, 1 Al at 2.877, 1 Al at 3.038", "bader_charge_e": 1.51}, {"element": "Al", "height_ang": 3.16, "neighbours_ang": "1 Pt at 2.551, 1 Pt at 2.574, 2 Pt at 2.582, 2 Al at 2.836, 1 Al at 2.900, 2 Al at 2.963, 1 Al at 3.005", "bader_charge_e": 2.04}], "cell_ang": [[4.176, 0.0, 0.0], [0.0, 5.906, 0.0], [0.0, -1.669, 23.121]], "atoms_ang": ["Pt 2.088 3.061 0.969", "Al 0.000 4.538 0.972", "Al 0.000 1.577 0.970", "Pt 0.000 0.110 3.059", "Al 2.088 1.593 3.064", "Al 2.088 4.542 3.057", "Pt 2.088 3.080 5.151", "Al 0.000 4.564 5.173", "Al 0.000 1.600 5.139", "Pt 0.000 0.147 7.230", "Al 2.088 1.634 7.267", "Al 2.088 4.534 7.275", "Pt 2.088 3.051 9.352", "Al 0.000 4.487 9.193", "Al 0.000 1.454 9.356", "Pt 2.088 1.383 11.529", "Al 0.000 2.981 11.523", "Al 0.000 -0.052 11.687", "Pt 0.000 4.287 13.649", "Al 2.088 -0.100 13.604", "Al 2.088 2.800 13.612", "Pt 2.088 1.353 15.729", "Al 0.000 2.834 15.741", "Al 0.000 -0.130 15.706", "Pt 0.000 4.324 17.820", "Al 2.088 -0.108 17.823", "Al 2.088 2.841 17.815", "Pt 2.088 1.373 19.910", "Al 0.000 2.857 19.910", "Al 0.000 -0.104 19.907", "Pt 0.000 4.335 22.000", "Al 2.088 -0.090 22.008", "Al 2.088 2.855 21.992"]}}, "perfect_crystal_r2SCAN": {"space_group": "Fm-3m (225)", "unstrained_cell_to_which_the_indices_refer": {"a_ang": 5.906, "b_ang": 5.906, "c_ang": 5.906, "alpha": 90.0, "beta": 90.0, "gamma": 90.0}, "bulk_modulus_at_fixed_shape_and_sites_GPa": 141, "atoms": [{"element": "Pt", "neighbours_ang": "8 Al at 2.557", "bader_charge_e": -4.03}, {"element": "Al", "neighbours_ang": "4 Pt at 2.557, 6 Al at 2.953", "bader_charge_e": 2.01}]}, "run_times": ["r²SCAN relaxation of the perfect crystal, in the DFT code (3 atoms): 20 s on 8 vCPUs (AMD EPYC).", "a search of paths of slip on the learned potential PET-MAD (18 atoms): 27 s on 16 vCPUs (Intel Xeon).", "r²SCAN single points of the perfect crystal, in the DFT code (33 atoms): 358 s on 8 vCPUs (AMD EPYC).", "r²SCAN relaxations and single points along a slip, in the DFT code, 24 runs (33 atoms): 149 to 393 s each on 16 vCPUs (AMD EPYC).", "PBEsol search for the perfect crystal's volume, in the DFT code (3 atoms): 5 s on 8 vCPUs (AMD EPYC).", "PBEsol single points on r²SCAN's structures, in the DFT code (33 atoms): 153 s on 16 vCPUs (AMD EPYC).", "RPBE search for the perfect crystal's volume, in the DFT code (3 atoms): 7 s on 8 vCPUs (AMD EPYC).", "RPBE single points on r²SCAN's structures, in the DFT code (33 atoms): 114 s on 16 vCPUs (AMD EPYC).", "LDA search for the perfect crystal's volume, in the DFT code (3 atoms): 5 s on 8 vCPUs (AMD EPYC).", "LDA single points on r²SCAN's structures, in the DFT code (33 atoms): 109 s on 16 vCPUs (AMD EPYC)."]}